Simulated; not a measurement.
{"series": "Pairs of Au on a site of Si with a defect between the sites in silicon, at the charge -1", "what_changes": "the partner", "about": "These values are gathered from the members' own records, and the series may have further members that aren't given here. A pair of members is compared in the methods that have both. The methods disagree on it if two put it in opposite orders, each by more than any stated margin, and it's otherwise too close to tell if one is within that margin. Signs are counted likewise. A percentage is null where the mean size is within the margin. Agreement between methods doesn't show that they're right.", "quantities": [{"quantity": "the relaxation volume with the Fermi level tied to the valence band's edge, in Å³", "methods_and_checks": ["Plane-wave PAW DFT, from supercells' stresses, with each method on its own lattice. Against measurements, and as a share of their mean size, HSE06 missed the volumes of 12 dopants in Si, Ge, GaAs and diamond by 20% on average, the pressure shifts of 16 levels in Si, Ge, GaAs and InP by 19%, and the traceless dipoles of 6 defects in Si and diamond by 26%, with every clear sign right. Most of those levels' shifts are largely the band's own. No other host was checked, and so no oxide or nitride."], "members": [{"member": "an interstitial Cr", "HSE06": 10.6, "DD-r²SCAN": 9.9, "r²SCAN": 8.9}, {"member": "an interstitial F", "HSE06": 16.0, "DD-r²SCAN": 15.6, "r²SCAN": 15.6}, {"member": "an interstitial Fe", "HSE06": 9.3, "DD-r²SCAN": 7.7, "r²SCAN": 6.4}, {"member": "an interstitial H", "HSE06": 5.0, "DD-r²SCAN": 5.0, "r²SCAN": 5.0}, {"member": "an interstitial Li", "HSE06": 8.6, "DD-r²SCAN": 8.6, "r²SCAN": 8.6}, {"member": "an interstitial Mn", "HSE06": 13.0, "DD-r²SCAN": 11.7, "r²SCAN": 10.5}, {"member": "an interstitial Na", "HSE06": 17.3, "DD-r²SCAN": 17.1, "r²SCAN": 17.3}, {"member": "an interstitial O", "HSE06": 13.1, "DD-r²SCAN": 13.0, "r²SCAN": 13.1}, {"member": "an interstitial Si", "HSE06": 14.7, "DD-r²SCAN": 14.2, "r²SCAN": 14.0}, {"member": "an interstitial vanadium", "HSE06": 9.4, "DD-r²SCAN": 8.8, "r²SCAN": 8.0}], "agreement": {"margin": 0.7, "all methods": {"on_each_member's_sign": {"agree": 10, "disagree": 0}, "on_each_pair's_order": {"agree": 40, "disagree": 0, "too_close_to_tell": 5}}, "DD-r²SCAN against HSE06": {"on_each_member's_sign": {"agree": 10, "disagree": 0}, "on_each_pair's_order": {"agree": 41, "disagree": 0, "too_close_to_tell": 4}, "mean_difference": -0.54, "mean_absolute_difference_as_percent_of_the_mean_size": 4.6, "mean_absolute_difference_in_changes_between_members_as_percent_of_their_mean_size": 13.7}, "r²SCAN against HSE06": {"on_each_member's_sign": {"agree": 10, "disagree": 0}, "on_each_pair's_order": {"agree": 40, "disagree": 0, "too_close_to_tell": 5}, "mean_difference": -0.96, "mean_absolute_difference_as_percent_of_the_mean_size": 8.2, "mean_absolute_difference_in_changes_between_members_as_percent_of_their_mean_size": 27.9}}}]}